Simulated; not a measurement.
{"material": "P3₁21 Se(10-10) on I4/mmm BaO₂(001)", "family": "junctions of semiconductors and insulators", "design": {"substrate": "BaO2", "film": "Se", "fit": 1}, "method": "One abrupt interface between two stoichiometric slabs in vacuum, at 0 K, with the film strained to the substrate. Indices are on the axes of each space group's standard setting. Each crystal was relaxed beforehand in r²SCAN+rVV10 in VASP. The learned potential PET-MAD ranked its faces and endings, and with D3 chose the arrangement, and but for magnetic metals and some other magnets set the film's thinning and inner displacements and each slab's far face, which DFT holds as they are. r²SCAN+rVV10 in our DFT code (PAW, 480 eV, dipole correction) relaxed up to 6 Å on each side of the interface, and the same atoms of each slab alone, for up to three pairs of endings. The values are those of the pair with the highest work of separation less the cost of its two cuts, which is the potential's less what the bare slabs gain in DFT. Band edges are those of the unstrained bulk crystals in HSE06, plus any spin–orbit shift from r²SCAN in VASP, lined up by the atoms' potentials in each slab's middle, and followed to the interface along any field there.", "check_against_measurements": {"summary": "The valence offsets were compared with published measurements on 103 pairs, whatever face was measured, and the conduction offsets on 40, many of them derived from measured gaps. They were 0.91 and 0.93 eV off (root mean square). Half of the valence offsets were within 0.38 eV, but 19 missed by over 1 eV, and the worst by 3.9 eV. Sorted afterwards, those with a face that is said to be made neutral by a partly filled plane, or with a warning of a field, did no better than predicting no change, and those with a gap of over 6 eV were about 1.2 eV off. The work and the dipole are unchecked. About a fifth of the library was added after this comparison: most of its magnets, ordered alloys and semimetals, every crystal of over 24 atoms, and those with Pr, Nd or a noble gas.", "properties": {"valence offset": {"bar": "missed, with a mean error in a change of 0.92 eV, against a bar of 0.35 and 1.76 for predicting no change", "least_change_taken_as_resolved": "0.95 eV"}, "conduction offset": {"bar": "missed, with a mean error in a change of 0.70 eV, against a bar of 0.35 and 1.42 for predicting no change", "least_change_taken_as_resolved": "0.95 eV"}}}, "known_limit": "Our DFT code often warns that a k-mesh, which is shifted off Γ, lacks the crystal's symmetry. For 107 bulk crystals with that warning, the HSE06 gaps were within 0.1 eV of VASP's. Its effect on the slabs is untested.", "warnings": ["Nothing tests how far the two crystals would react in time, or whether this interface could be grown. Other faces, endings or oxygen contents can give very different values."], "substrate": {"formula": "BaO2", "space_group": "I4/mmm", "lattice_lengths_A": [3.79, 3.79, 6.813], "face": "(001)", "cells_in_the_ending": 1, "outer_planes_before_relaxing": "O, Ba at 0.7 Å, O at 1.5 Å", "on_the_relaxed_bare_face": "each element's outermost atom lies at a depth of 0.0 Å for O and 0.8 Å for Ba", "hse06_gap_eV": 3.86, "r2scan_rvv10_gap_without_spin_orbit_coupling_eV": 2.68, "spin_orbit_coupling_included": true, "bare_ionisation_energy_eV": 5.54, "bare_electron_affinity_eV": 1.68}, "film": {"formula": "Se", "space_group": "P3_121", "lattice_lengths_A": [4.312, 4.312, 5.031], "face": "(10-10)", "cells_in_the_ending": 1, "outer_planes_before_relaxing": "Se, Se at 0.9 Å, Se at 1.7 Å", "note": "The lattice lengths are the unstrained crystal's, and the bare levels the strained film's.", "hse06_gap_eV": 1.57, "r2scan_rvv10_gap_without_spin_orbit_coupling_eV": 1.09, "spin_orbit_coupling_included": true, "bare_ionisation_energy_eV": 5.71, "bare_electron_affinity_eV": 4.14}, "fit": "4 cells of Se(10-10) on 6 of BaO₂(001), with [1-210] along [120], in 86.2 Å² and 180 atoms; the film is strained by +4.2% and −4.7% in the plane and +1.0% along its normal", "values": {"valence_offset_eV": 0.25, "conduction_offset_eV": -2.04, "work_of_separation_J_per_m2": 0.32, "shortest_distance_across_A": 2.74, "interface_dipole_eV": 0.42, "alignment": "straddling (type I), with the lower conduction edge in Se and the higher valence edge in Se"}, "standard_errors": {}, "definitions": {"valence_offset_eV": "The film's valence edge less the substrate's.", "conduction_offset_eV": "The film's conduction edge less the substrate's.", "work_of_separation_J_per_m2": "The energy to part the interface into two relaxed slabs, with the film still strained.", "shortest_distance_across_A": "The shortest distance between an atom of the substrate and one of the film.", "interface_dipole_eV": "How far joining raises the film's levels against the substrate's, from where a common vacuum level puts them."}, "search": ["the learned potential PET-MAD, with D3's dispersion, relaxed 32 placings, and has a work of separation of 0.35 J/m² for this one", "BaO₂ ends, before relaxing and in one cell of its face, in O, Ba at 0.7 Å, O at 1.5 Å", "Se ends, before relaxing and in one cell of its face, in Se, Se at 0.9 Å, Se at 1.7 Å", "Se is chiral, and the search may have laid it in either hand"], "other_endings": [], "bonding": "shortest distance across 2.74 Å (Se–O, the film's atom first); contacts within 1.17 times their covalent radii and 0.7 Å of both atoms' shortest: Se–Ba 2.3 per nm² at 3.48–3.65 Å", "structure": {"cell_A": [[3.79, 7.581, 0.0], [-7.581, 7.581, 0.0], [0.0, 0.0, 56.0]], "symbols": "O Ba O O Ba O O Ba O O Ba O O Ba O O Ba O O Ba O O Ba O O Ba O O Ba O O Ba O O Ba O O Ba O O Ba O O Ba O O Ba O O Ba O O Ba O O Ba O O Ba O O Ba O O Ba O O Ba O O Ba O O Ba O O Ba O O Ba O O Ba O O Ba O O Ba O O Ba O O Ba O O Ba O O Ba O O Ba O O Ba O Se Se Se Se Se Se Se Se Se Se Se Se Se Se Se Se Se Se Se Se Se Se Se Se Se Se Se Se Se Se Se Se Se Se Se Se Se Se Se Se Se Se Se Se Se Se Se Se Se Se Se Se Se Se Se Se Se Se Se Se Se Se Se Se Se Se Se Se Se Se Se Se", "substrate_atoms": 108, "positions_from_the_learned_potential_A": [[-0.0, 7.57, 7.06], [-1.9, 5.67, 7.82], [-0.01, 11.36, 8.56], [-1.9, 5.69, 10.46], [-0.0, 11.36, 11.2], [-1.9, 5.69, 11.94], [-0.0, 7.58, 13.86], [-1.9, 5.69, 14.6], [-3.79, 3.79, 15.35], [-1.9, 5.69, 17.26], [-3.79, 3.79, 18.01], [-1.9, 5.69, 18.75], [-0.0, 7.58, 20.67], [-1.9, 5.68, 21.42], [-0.0, 11.36, 22.15], [-1.9, 5.71, 24.0], [0.0, 11.35, 24.83], [-1.9, 5.71, 25.48], [-0.0, 11.36, 7.06], [-1.9, 9.46, 7.82], [-3.8, 7.57, 8.56], [-1.9, 9.48, 10.46], [-3.79, 7.57, 11.2], [-1.9, 9.48, 11.94], [-0.0, 11.37, 13.86], [-1.9, 9.48, 14.6], [-3.79, 7.58, 15.35], [-1.9, 9.48, 17.26], [-3.79, 7.58, 18.01], [-1.9, 9.48, 18.75], [-0.0, 11.37, 20.67], [-1.9, 9.47, 21.43], [-3.79, 7.59, 22.15], [-1.91, 9.47, 24.05], [-3.79, 7.56, 24.84], [-1.9, 9.47, 25.54], [-3.79, 7.57, 7.06], [-1.9, 13.25, 7.82], [-3.8, 11.36, 8.56], [-1.9, 13.27, 10.46], [-3.79, 11.36, 11.2], [-5.69, 5.69, 11.94], [-3.79, 7.58, 13.86], [-1.9, 13.27, 14.6], [-3.79, 11.37, 15.35], [-1.9, 13.27, 17.26], [-3.79, 11.37, 18.01], [-5.69, 5.69, 18.75], [-3.79, 7.58, 20.67], [-1.89, 13.26, 21.43], [-3.79, 11.37, 22.15], [-1.87, 13.24, 24.01], [-3.79, 11.36, 24.86], [-1.87, 13.24, 25.49], [-3.79, 11.36, 7.06], [-5.69, 9.46, 7.82], [3.78, 7.57, 8.56], [-5.69, 9.48, 10.46], [3.79, 7.57, 11.2], [-5.69, 9.48, 11.94], [-3.79, 11.37, 13.86], [-5.69, 9.48, 14.6], [-7.58, 7.58, 15.35], [-5.69, 9.48, 17.26], [0.0, 0.0, 18.01], [-5.69, 9.48, 18.75], [-3.79, 11.37, 20.67], [-5.69, 9.47, 21.43], [3.79, 7.58, 22.15], [-5.71, 9.49, 24.02], [-7.57, 7.58, 24.83], [-5.71, 9.47, 25.51], [-3.79, 15.15, 7.06], [1.89, 5.67, 7.82], [-0.01, 3.78, 8.56], [1.89, 5.69, 10.46], [-0.0, 3.78, 11.2], [1.9, 5.69, 11.94], [3.79, 7.58, 13.86], [1.9, 5.69, 14.6], [0.0, 3.79, 15.35], [1.9, 5.69, 17.26], [0.0, 3.79, 18.01], [1.9, 5.69, 18.75], [3.79, 7.58, 20.67], [1.9, 5.68, 21.43], [0.0, 3.8, 22.15], [1.91, 5.7, 24.06], [-0.0, 3.82, 24.87], [1.91, 5.7, 25.55], [-0.0, 3.78, 7.06], [1.89, 9.46, 7.82], [-0.01, 7.57, 8.56], [1.89, 9.48, 10.46], [-0.0, 7.57, 11.2], [-1.9, 1.9, 11.94], [-0.0, 3.79, 13.86], [-1.9, 1.9, 14.6], [0.0, 7.58, 15.35], [1.9, 9.48, 17.26], [0.0, 7.58, 18.01], [-1.9, 1.9, 18.75], [-0.0, 3.79, 20.67], [-1.89, 1.9, 21.43], [0.01, 7.59, 22.15], [-1.88, 1.93, 24.03], [0.02, 7.59, 24.78], [-1.87, 1.9, 25.51], [-1.42, 2.94, 48.94], [0.71, 3.48, 48.11], [-5.9, 9.05, 47.26], [-0.52, 4.39, 45.03], [-0.28, 1.18, 44.2], [-4.94, 10.58, 43.31], [-1.46, 2.42, 41.25], [0.67, 3.07, 40.42], [-5.88, 8.69, 39.54], [-0.51, 4.32, 37.48], [-0.28, 1.18, 36.65], [-4.94, 10.58, 35.77], [-1.46, 2.42, 33.71], [0.68, 3.03, 32.84], [-5.91, 8.61, 32.02], [-0.58, 3.82, 29.87], [-0.41, 0.63, 28.85], [-4.97, 10.03, 28.14], [0.48, 6.74, 48.94], [2.61, 7.27, 48.11], [-4.0, 12.84, 47.26], [1.38, 8.18, 45.03], [1.62, 4.97, 44.2], [-3.04, 14.37, 43.31], [0.44, 6.21, 41.25], [2.57, 6.86, 40.42], [-3.99, 12.48, 39.54], [1.38, 8.11, 37.48], [1.62, 4.97, 36.65], [-3.04, 14.37, 35.77], [0.44, 6.21, 33.71], [2.57, 6.83, 32.85], [-4.01, 12.41, 32.03], [1.29, 7.67, 29.84], [1.49, 4.42, 28.87], [-3.22, 13.75, 28.17], [-2.37, 12.42, 48.94], [-4.02, 5.37, 48.11], [-3.06, 3.36, 47.26], [-5.26, 6.29, 45.03], [-1.22, 10.65, 44.2], [-2.09, 4.9, 43.31], [-2.41, 11.9, 41.25], [-4.07, 4.97, 40.42], [0.75, 10.58, 39.54], [-5.25, 6.21, 37.48], [-1.22, 10.65, 36.65], [-2.09, 4.9, 35.77], [-2.41, 11.9, 33.71], [-4.06, 4.93, 32.85], [0.71, 10.5, 32.03], [-5.3, 5.8, 29.8], [-1.29, 10.2, 28.9], [-2.19, 4.28, 28.17], [-4.26, 8.63, 48.94], [-2.13, 9.16, 48.11], [-1.16, 7.15, 47.26], [-3.36, 10.08, 45.03], [-3.12, 6.86, 44.2], [-0.2, 8.69, 43.31], [-4.3, 8.11, 41.25], [-2.17, 8.76, 40.42], [-1.15, 6.79, 39.54], [-3.35, 10.0, 37.48], [-3.12, 6.86, 36.65], [-0.2, 8.69, 35.77], [-4.3, 8.11, 33.71], [-2.16, 8.72, 32.87], [-1.18, 6.71, 32.04], [-3.37, 9.63, 29.86], [-3.21, 6.33, 28.8], [-0.36, 8.12, 28.19]], "relaxed_positions_A": [[-0.0, 7.57, 7.06], [-1.9, 5.67, 7.82], [-0.01, 11.36, 8.56], [-1.9, 5.69, 10.46], [-0.0, 11.36, 11.2], [-1.9, 5.69, 11.94], [0.0, 7.58, 13.86], [-1.9, 5.69, 14.6], [-3.79, 3.79, 15.35], [-1.9, 5.69, 17.26], [-3.79, 3.79, 18.01], [-1.9, 5.69, 18.75], [0.0, 7.58, 20.67], [-1.9, 5.69, 21.41], [-0.0, 11.36, 22.15], [-1.91, 5.7, 24.05], [-0.01, 11.35, 24.78], [-1.89, 5.7, 25.53], [-0.0, 11.36, 7.06], [-1.9, 9.46, 7.82], [-3.8, 7.57, 8.56], [-1.9, 9.48, 10.46], [-3.79, 7.57, 11.2], [-1.9, 9.48, 11.94], [0.0, 11.37, 13.86], [-1.9, 9.48, 14.6], [-3.79, 7.58, 15.35], [-1.9, 9.48, 17.26], [-3.79, 7.58, 18.01], [-1.9, 9.48, 18.75], [0.0, 11.37, 20.67], [-1.9, 9.47, 21.41], [-3.8, 7.59, 22.15], [-1.9, 9.44, 24.1], [-3.79, 7.56, 24.81], [-1.9, 9.47, 25.59], [-3.79, 7.57, 7.06], [-1.9, 13.25, 7.82], [-3.8, 11.36, 8.56], [-1.9, 13.27, 10.46], [-3.79, 11.36, 11.2], [-5.69, 5.69, 11.94], [-3.79, 7.58, 13.86], [-1.9, 13.27, 14.6], [-3.79, 11.37, 15.35], [-1.9, 13.27, 17.26], [-3.79, 11.37, 18.01], [-5.69, 5.69, 18.75], [-3.79, 7.58, 20.67], [-1.89, 13.26, 21.41], [-3.79, 11.37, 22.15], [-1.88, 13.22, 24.05], [-3.79, 11.36, 24.82], [-1.89, 13.26, 25.54], [-3.79, 11.36, 7.06], [-5.69, 9.46, 7.82], [3.78, 7.57, 8.56], [-5.69, 9.48, 10.46], [3.79, 7.57, 11.2], [-5.69, 9.48, 11.94], [-3.79, 11.37, 13.86], [-5.69, 9.48, 14.6], [-7.58, 7.58, 15.35], [-5.69, 9.48, 17.26], [0.0, 0.0, 18.01], [-5.69, 9.48, 18.75], [-3.79, 11.37, 20.67], [-5.69, 9.48, 21.41], [3.79, 7.58, 22.15], [-5.7, 9.49, 24.07], [-7.58, 7.59, 24.79], [-5.71, 9.44, 25.56], [-3.79, 15.15, 7.06], [1.89, 5.67, 7.82], [-0.01, 3.78, 8.56], [1.89, 5.69, 10.46], [-0.0, 3.78, 11.2], [1.9, 5.69, 11.94], [3.79, 7.58, 13.86], [1.9, 5.69, 14.6], [0.0, 3.79, 15.35], [1.9, 5.69, 17.26], [0.0, 3.79, 18.01], [1.9, 5.69, 18.75], [3.79, 7.58, 20.67], [1.9, 5.68, 21.41], [0.0, 3.8, 22.15], [1.92, 5.69, 24.1], [-0.01, 3.81, 24.82], [1.9, 5.67, 25.59], [-0.0, 3.78, 7.06], [1.89, 9.46, 7.82], [-0.01, 7.57, 8.56], [1.89, 9.48, 10.46], [-0.0, 7.57, 11.2], [-1.9, 1.9, 11.94], [0.0, 3.79, 13.86], [-1.9, 1.9, 14.6], [0.0, 7.58, 15.35], [1.9, 9.48, 17.26], [0.0, 7.58, 18.01], [-1.9, 1.9, 18.75], [0.0, 3.79, 20.67], [-1.89, 1.9, 21.4], [0.01, 7.58, 22.15], [-1.88, 1.92, 24.07], [0.03, 7.59, 24.77], [-1.88, 1.9, 25.55], [-1.43, 2.86, 48.8], [0.7, 3.39, 47.97], [-5.91, 8.96, 47.12], [-0.53, 4.31, 44.9], [-0.29, 1.09, 44.06], [-4.95, 10.49, 43.18], [-1.47, 2.34, 41.11], [0.66, 2.98, 40.29], [-5.9, 8.6, 39.4], [-0.53, 4.23, 37.34], [-0.29, 1.09, 36.52], [-4.95, 10.49, 35.63], [-1.47, 2.34, 33.57], [0.68, 2.97, 32.75], [-5.92, 8.54, 31.88], [-0.6, 3.89, 29.86], [-0.4, 0.7, 28.85], [-4.98, 10.16, 28.11], [0.46, 6.65, 48.8], [2.59, 7.18, 47.97], [-4.02, 12.75, 47.12], [1.36, 8.1, 44.9], [1.6, 4.88, 44.06], [-3.06, 14.28, 43.18], [0.42, 6.13, 41.11], [2.55, 6.77, 40.29], [-4.0, 12.39, 39.4], [1.37, 8.02, 37.34], [1.6, 4.88, 36.52], [-3.06, 14.28, 35.63], [0.42, 6.13, 33.57], [2.57, 6.76, 32.75], [-4.03, 12.33, 31.89], [1.28, 7.73, 29.83], [1.5, 4.53, 28.92], [-3.2, 13.83, 28.14], [-2.38, 12.33, 48.8], [-4.04, 5.28, 47.97], [-3.07, 3.28, 47.12], [-5.27, 6.2, 44.9], [-1.24, 10.56, 44.06], [-2.11, 4.81, 43.18], [-2.42, 11.81, 41.11], [-4.08, 4.88, 40.29], [0.73, 10.49, 39.4], [-5.26, 6.13, 37.34], [-1.24, 10.56, 36.52], [-2.11, 4.81, 35.63], [-2.42, 11.81, 33.57], [-4.06, 4.87, 32.75], [0.7, 10.43, 31.89], [-5.32, 5.82, 29.79], [-1.29, 10.25, 28.9], [-2.15, 4.4, 28.12], [-4.28, 8.54, 48.8], [-2.14, 9.07, 47.97], [-1.18, 7.07, 47.12], [-3.38, 9.99, 44.9], [-3.13, 6.77, 44.06], [-0.21, 8.6, 43.18], [-4.32, 8.02, 41.11], [-2.19, 8.67, 40.29], [-1.16, 6.7, 39.4], [-3.37, 9.92, 37.34], [-3.13, 6.77, 36.52], [-0.21, 8.6, 35.63], [-4.32, 8.02, 33.57], [-2.16, 8.66, 32.76], [-1.19, 6.64, 31.89], [-3.4, 9.66, 29.83], [-3.2, 6.41, 28.83], [-0.35, 8.19, 28.17]], "largest_force_eV_per_A": 0.058}, "run_times": ["structure search with the learned potential PET-MAD and D3 (180 atoms): 326 s on 16 vCPUs (AMD EPYC).", "r²SCAN+rVV10 potentials and edges of a bulk crystal in our DFT code, 2 runs (3 atoms): 4 to 14 s each on 16 vCPUs (Intel Xeon).", "HSE06 band edges of a bulk crystal in our DFT code, 2 runs (3 atoms): 8 to 12 s each on 16 vCPUs (AMD EPYC).", "r²SCAN+rVV10 relaxation of a slab in our DFT code, 3 runs (72 to 180 atoms): 43 to 807 s each on 16 vCPUs (AMD EPYC).", "r²SCAN+rVV10 single point of a slab in our DFT code, 3 runs (72 to 180 atoms): 39 to 340 s each on 16 vCPUs (AMD EPYC)."]}